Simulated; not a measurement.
{"property": "segregation of a dopant, solute or vacancy to a planar fault", "host": "GaAs", "host_structure": "zinc-blende", "fault": "extrinsic stacking fault on (1 1 1)", "guest": "Si on a site of Ga, at a charge of +1", "series": ["Guests on sites of Ga at the extrinsic stacking fault on (1 1 1) in zinc-blende GaAs"], "definition": "A segregation energy is that of the cell with the guest at a site, less that with it at the reference, 11.1 Å from the fault's middle. A negative one means that the fault binds the guest. The cell has a uniform background of opposite charge, and no free carriers. The record is for this charge alone, which needn't be the stable one. The fault is polar: in r²SCAN an electron's potential energy steps by +0.003 eV across it, as the height rises towards the cation face. So a positive guest lies 0.003 eV higher anywhere below the fault, until free carriers screen the step. Its energies are shifted to count from the crystal on the other side, with the repeated cell's own field taken out. Every method takes r²SCAN's step, so they agree more than they otherwise would. ", "method": "r²SCAN in VASP 6.6.1, with plane waves and PAW, in a fixed periodic cell of 168 sites, in which the faults lie 23 Å apart and the guest 13.9 Å from its images. The learned potential PET-MAD, which knows no charge, relaxed 24 starts, with the guest or its neighbours pushed off each site. r²SCAN relaxed every atom, from each ideal site, shaken and without symmetry. It took the PAW files As, Ga and Si, and our own optimiser moved the atoms. Any Bader charges are critic2's, on VASP's grid, and any moments are within the PAW spheres. The plane waves had a cutoff of 350 eV, with Gaussian smearing of 0.01 eV, and energies are taken to zero width. The k-mesh was 2×2×1, shifted off Γ. Each final structure was run with and without spin, unless it had closed shells and a gap of over 0.4 eV, and the lower state kept. HSE06 and PBEsol repeated the main sites as single points on r²SCAN's structures, at 350 and 350 eV. The structures were scaled by 1.002 for PBEsol, which brings the pure host to that functional's own volume. HSE06 began from r²SCAN's spin, at the one k-point (¼, ¼, ¼) and with a coarser grid for the orbitals, and its energies add r²SCAN's change from those to its own mesh and grid. There is no spin–orbit coupling, and no vibration or temperature. Neighbours are listed out to 3.00 Å, or to 1.22 times the nearest one's distance if that is more. The clean fault's and the perfect crystal's values are from smaller cells, with their own meshes and cutoffs. VASP's warning BRMIX is harmless where it comes from starting a charged cell with neutral atoms' densities.", "known_errors": "No segregation energy has been checked against a measurement. Wider or longer cells moved ten guests' energies by 0.003 eV (3%) on average, and at most by 0.019. A search with about three times the starts, and harder shakes, changed one of 32 cases drawn at random by over 0.01 eV: an interstitial H, by 0.08. None of those guests had a lone pair. Any checks and tests that are quoted were made in another program, our DFT code, on like cells. On 33 cases in semiconductors, the two programs' segregation energies differed on average by 0.005 eV (2%) in r²SCAN and 0.004 (2%) in HSE06, and at most by 0.04 of 1.5 eV.", "segregation_energy_on_the_site_nearest_the_fault's_middle_eV": {"r2SCAN": -0.015, "HSE06": -0.014, "PBEsol": -0.017}, "agreement": "The methods agree on the sign. They span 0.003, or 20% of their mean size.", "sites": [{"height_ang": -1.23, "segregation_energy_eV": {"r2SCAN": -0.015, "HSE06": -0.014, "PBEsol": -0.017}, "r2SCAN": {"without_the_guest": {"stacking": "cubic", "neighbours_ang": "4 As at 2.456"}, "neighbours_ang": "4 As at 2.394", "move_off_the_site_ang": 0.01, "bader_charge_e": 1.1, "gap_on_a_mesh_that_misses_the_band_edges_eV": 1.68}}, {"height_ang": 2.05, "segregation_energy_eV": {"r2SCAN": 0.004, "HSE06": 0.004, "PBEsol": 0.0}, "r2SCAN": {"without_the_guest": {"stacking": "hexagonal", "neighbours_ang": "3 As at 2.458, 1 As at 2.470"}, "neighbours_ang": "3 As at 2.397, 1 As at 2.411", "move_off_the_site_ang": 0.0, "bader_charge_e": 1.1, "gap_on_a_mesh_that_misses_the_band_edges_eV": 1.7}}, {"height_ang": -4.52, "segregation_energy_eV": {"r2SCAN": 0.007}, "r2SCAN": {"without_the_guest": {"stacking": "hexagonal", "neighbours_ang": "3 As at 2.458, 1 As at 2.469"}, "neighbours_ang": "3 As at 2.397, 1 As at 2.411", "move_off_the_site_ang": 0.0, "bader_charge_e": 1.1, "gap_on_a_mesh_that_misses_the_band_edges_eV": 1.65}}, {"height_ang": 5.34, "segregation_energy_eV": {"r2SCAN": -0.015}, "r2SCAN": {"without_the_guest": {"stacking": "cubic", "neighbours_ang": "4 As at 2.457"}, "neighbours_ang": "4 As at 2.394", "move_off_the_site_ang": 0.0, "bader_charge_e": 1.1, "gap_on_a_mesh_that_misses_the_band_edges_eV": 1.63}}, {"height_ang": 8.61, "segregation_energy_eV": {"r2SCAN": -0.002}, "r2SCAN": {"without_the_guest": {"stacking": "cubic", "neighbours_ang": "4 As at 2.456"}, "neighbours_ang": "4 As at 2.397", "move_off_the_site_ang": 0.0, "bader_charge_e": 1.1, "gap_on_a_mesh_that_misses_the_band_edges_eV": 1.62}}, {"height_ang": -11.07, "role": "the reference", "stands_at_eV": 0.003, "r2SCAN": {"without_the_guest": {"stacking": "cubic", "neighbours_ang": "4 As at 2.456"}, "neighbours_ang": "4 As at 2.397", "move_off_the_site_ang": 0.01, "bader_charge_e": 1.1, "gap_on_a_mesh_that_misses_the_band_edges_eV": 1.63}}], "clean_fault_r2SCAN": {"energy_mJ_per_m2": 49.5, "expansion_along_the_normal_ang": 0.04, "volume_for_each_site_ang3": 22.85}, "perfect_crystal_r2SCAN": {"space_group": "F-43m (216)", "unstrained_cell_to_which_the_indices_refer": {"a_ang": 5.672, "b_ang": 5.672, "c_ang": 5.672, "alpha": 90.0, "beta": 90.0, "gamma": 90.0}, "bulk_modulus_at_fixed_shape_and_sites_GPa": 74, "unstrained_gap_on_its_own_denser_mesh_eV": 0.98}, "structures_r2SCAN": {"about": "The atoms are those nearest the guest, in Å from it, with z along the fault's normal.", "cell_ang": [[12.032, -6.947, 0.0], [0.0, 13.893, 0.0], [0.0, 0.0, 22.962]], "at_a_height_of_-1.23_ang": ["Si 0.000 0.000 0.000", "As 0.000 0.000 2.392", "As -1.954 -1.128 -0.804", "As 1.954 -1.128 -0.804", "As 0.001 2.257 -0.804", "Ga 1.980 -3.488 0.016", "Ga -4.011 0.029 0.017", "Ga -2.030 3.459 0.017", "Ga 2.031 3.460 0.017", "Ga 4.011 0.029 0.016", "Ga -1.980 -3.489 0.016", "Ga -2.028 1.171 3.259", "Ga 0.000 -2.341 3.259", "Ga 2.027 1.171 3.259", "Ga -1.986 -1.147 -3.314", "Ga 0.001 2.295 -3.314", "Ga 1.988 -1.147 -3.314", "As 0.001 0.000 -4.152"], "at_the_reference": ["Si 0.000 0.000 0.000", "As -0.001 0.000 2.395", "As 1.956 1.129 -0.801", "As 0.000 -2.259 -0.801", "As -1.956 1.129 -0.801", "Ga 1.981 3.488 0.019", "Ga -2.030 -3.460 0.019", "Ga -4.011 -0.028 0.018", "Ga -1.981 3.487 0.018", "Ga 4.012 -0.029 0.019", "Ga 2.030 -3.460 0.019", "Ga -2.028 -1.170 3.259", "Ga 2.026 -1.170 3.260", "Ga 0.000 2.341 3.259", "Ga -1.981 1.143 -3.298", "Ga 1.983 1.143 -3.298", "Ga 0.001 -2.289 -3.298"]}, "run_times": ["r²SCAN relaxation of the perfect crystal, in VASP (2 atoms): 119 s on 16 vCPUs (AMD EPYC).", "r²SCAN relaxation of a fault, with single points of it and of the perfect crystal, in VASP, 2 runs (14 to 32 atoms): 444 to 1,032 s each on 32 vCPUs (AMD EPYC).", "a search of a guest's sites and forms on the learned potential PET-MAD (168 atoms): 115 s on 16 vCPUs (AMD EPYC).", "r²SCAN runs of the wide cell without a guest, in VASP, 2 runs (168 atoms): 507 to 2,397 s each on 32 vCPUs (AMD EPYC).", "r²SCAN relaxation and single point of a guest at one site, in VASP, 6 runs (168 atoms): 1,235 to 1,683 s each on 32 vCPUs (AMD EPYC, Intel Xeon).", "HSE06 single points on r²SCAN's structures, in VASP, 3 runs (168 atoms): 1,767 to 2,689 s each on 32 vCPUs (AMD EPYC).", "PBEsol search for the perfect crystal's volume, in VASP (2 atoms): 22 s on 16 vCPUs (Intel Xeon).", "PBEsol single points on r²SCAN's structures, in VASP, 3 runs (168 atoms): 191 to 210 s each on 32 vCPUs (AMD EPYC, Intel Xeon)."]}